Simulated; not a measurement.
{"material": "P4₂/mnm IrO₂(100) on Fm-3m NaH(100)", "family": "metals on semiconductors and insulators", "design": {"substrate": "NaH", "film": "IrO2", "fit": 1}, "method": "One abrupt interface between two stoichiometric slabs in vacuum, at 0 K, with the film strained to the substrate. Indices are on the axes of each space group's standard setting. Each crystal was relaxed beforehand in r²SCAN+rVV10 in VASP. The learned potential PET-MAD ranked its faces and endings, and with D3 chose the arrangement, and but for magnetic metals and some other magnets set the film's thinning and inner displacements and each slab's far face, which DFT holds as they are. r²SCAN+rVV10 in our DFT code (PAW, 480 eV, dipole correction) relaxed up to 6 Å on each side of the interface, and the same atoms of each slab alone, for up to three pairs of endings. The values are those of the pair with the highest work of separation less the cost of its two cuts, which is the potential's less what the bare slabs gain in DFT. Band edges are those of the unstrained bulk crystals in HSE06, plus any spin–orbit shift from r²SCAN in VASP, lined up by the atoms' potentials in each slab's middle, and followed to the interface along any field there.", "check_against_measurements": {"summary": "The barriers were compared with published measurements on 249 pairs, whatever face was measured and with a pair's two barriers related by its measured gap, and were 0.45 eV off for electrons and 0.53 for holes (root mean square), with the largest misses on wide gaps. Their differences between two substrates under one metal beat predicting none, though for electrons only narrowly without the gaps of over 5 eV, but those between two metals on one substrate didn't: they were 0.44 eV off against 0.38, though 70% of those measured at 0.2 eV or more had the right sign. The works were compared with those of 62 pairs, mostly from liquid drops on ceramics or glass and then raised by 28% (the median by which the solid metals' calculated surface energies exceed their liquids' measured surface tensions), and were 0.76 J/m² too high on average, most of all on nitrides, SiC and diamond, and their differences were worse than predicting none (1.04 against 0.54 J/m²). The dipole is unchecked. Where two metals' barriers were calculated to differ by 0.65 eV or more, the measured difference was typically a third of that, so a ranking of metals is the calculation's, and may not hold in real contacts. The 25 electron barriers that were calculated at 0.6 eV or less, with 1.5 eV or more for holes, were 0.5 eV too low on average. About a fifth of the library was added after this comparison: most of its magnets, ordered alloys and semimetals, every crystal of over 24 atoms, and those with Pr, Nd or a noble gas. Eleven electron barriers with those metals, seven of them Cr's, were then 0.77 eV off, or 0.43 without Cr on BN, which was 2.2 eV too low. Three more were stopped unfinished.", "properties": {"electron barrier": {"bar": "missed, with an error in a change of substrate of 0.63 eV, against a bar of 0.40 and 1.31 for predicting no change", "least_change_taken_as_resolved": "0.65 eV"}, "hole barrier": {"bar": "missed, with an error in a change of substrate of 0.80 eV, against a bar of 0.40 and 1.71 for predicting no change", "least_change_taken_as_resolved": "0.8 eV"}}, "failed": {"a barrier's change between two metals on one substrate": "an error of 0.44 eV, against a bar of 0.40 and 0.38 for predicting no change", "work of separation": "an error in a change of 1.04 J/m², against a bar of 0.45 and 0.54 for predicting no change"}}, "known_limit": "Against measurements of liquid metals on crystals with a gap, this method's works of separation did worse than predicting no change. They are those of ideal, clean faces, and can be many times the measured ones, above all on diamond, SiC and nitrides. Our DFT code often warns that a k-mesh, which is shifted off Γ, lacks the crystal's symmetry. For 107 bulk crystals with that warning, the HSE06 gaps were within 0.1 eV of VASP's. Its effect on the slabs is untested.", "warnings": ["Nothing tests how far the two crystals would react in time, or whether this interface could be grown. Other faces, endings or oxygen contents can give very different values."], "caution": "Some of these results are doubtful; see the notes after them.", "substrate": {"formula": "NaH", "space_group": "Fm-3m", "lattice_lengths_A": [4.759, 4.759, 4.759], "face": "(100)", "cells_in_the_ending": 1, "outer_planes_before_relaxing": "NaH, NaH at 2.4 Å", "on_the_relaxed_bare_face": "each element's outermost atom lies at a depth of 0.0 Å for H and 0.0 Å for Na", "hse06_gap_eV": 4.9, "r2scan_rvv10_gap_without_spin_orbit_coupling_eV": 4.4, "spin_orbit_coupling_included": false, "bare_ionisation_energy_eV": 5.02, "bare_electron_affinity_eV": 0.12}, "film": {"formula": "IrO2", "space_group": "P4_2/mnm", "lattice_lengths_A": [4.47, 4.47, 3.159], "face": "(100)", "cells_in_the_ending": 1, "outer_planes_before_relaxing": "O, Ir at 0.9 Å, O at 1.7 Å, O at 2.2 Å", "on_the_relaxed_bare_face": "each element's outermost atom lies at a depth of 0.0 Å for O and 1.0 Å for Ir", "note": "The lattice lengths are the unstrained crystal's, and the bare levels the strained film's.", "bare_work_function_eV": 6.02}, "fit": "5 cells of IrO₂(100) on 6 of NaH(100), with [012] along [01-3], in 67.9 Å² and 186 atoms; the film is strained by +1.0% and −4.7% in the plane and +2.0% along its normal", "values": {"electron_barrier_eV": 4.2, "hole_barrier_eV": 0.7, "work_of_separation_J_per_m2": 1.08, "shortest_distance_across_A": 1.56, "interface_dipole_eV": 1.69}, "standard_errors": {}, "definitions": {"electron_barrier_eV": "The substrate's conduction edge less the Fermi level.", "hole_barrier_eV": "The Fermi level less the substrate's valence edge.", "work_of_separation_J_per_m2": "The energy to part the interface into two relaxed slabs, with the film still strained.", "shortest_distance_across_A": "The shortest distance between an atom of the substrate and one of the film.", "interface_dipole_eV": "How far joining raises the film's levels against the substrate's, from where a common vacuum level puts them."}, "search": ["the learned potential PET-MAD, with D3's dispersion, relaxed 32 placings, and has a work of separation of 0.79 J/m² for this one", "NaH ends, before relaxing and in one cell of its face, in NaH, NaH at 2.4 Å", "IrO₂ ends, before relaxing and in one cell of its face, in O, Ir at 0.9 Å, O at 1.7 Å, O at 2.2 Å"], "other_endings": [], "bonding": "shortest distance across 1.56 Å (Ir–H, the film's atom first); contacts within 1.17 times their covalent radii and 0.7 Å of both atoms' shortest: Ir–H 1.5 per nm² at 1.56 Å, O–Na 8.8 per nm² at 2.30–2.69 Å, Ir–Na 1.5 per nm² at 3.48 Å", "structure": {"cell_A": [[3.365, 6.73, 0.0], [-6.73, 6.73, 0.0], [0.0, 0.0, 46.08]], "symbols": "Na H Na H Na H Na H Na H Na H Na H Na H Na H Na H Na H Na H Na H Na H Na H Na H Na H Na H Na H Na H Na H Na H Na H Na H Na H Na H Na H Na H Na H Na H Na H Na H Na H Na H Na H Na H Na H Na H Na H Na H Na H Na H Na H Na H Na H Na H Na H Na H O Ir O O Ir O O Ir O O Ir O O Ir O O Ir O O Ir O O Ir O O Ir O O Ir O O Ir O O Ir O O Ir O O Ir O O Ir O O Ir O O Ir O O Ir O O Ir O O Ir O O Ir O O Ir O O Ir O O Ir O O Ir O O Ir O O Ir O O Ir O O Ir O O Ir O", "substrate_atoms": 96, "positions_from_the_learned_potential_A": [[-1.68, 5.05, 6.7], [-3.37, 3.37, 6.68], [0.01, 6.74, 9.07], [-1.68, 5.05, 9.07], [-1.68, 5.05, 11.44], [-3.37, 6.73, 11.44], [-3.37, 3.37, 13.82], [-1.68, 5.05, 13.82], [-1.68, 5.05, 16.2], [-0.0, 3.37, 16.2], [-3.37, 3.37, 18.58], [-1.68, 5.05, 18.58], [-1.69, 5.05, 21.05], [0.0, 10.09, 20.89], [0.03, 10.05, 23.55], [-1.72, 5.09, 23.27], [-1.68, 8.41, 6.7], [-3.37, 6.73, 6.68], [-3.36, 3.37, 9.07], [-1.68, 8.42, 9.07], [-1.68, 8.41, 11.44], [-3.37, 10.1, 11.44], [-3.37, 6.73, 13.82], [-1.68, 8.41, 13.82], [-1.68, 8.41, 16.2], [-0.0, 6.73, 16.2], [-3.37, 6.73, 18.58], [-1.68, 8.41, 18.58], [-1.69, 8.37, 20.99], [-3.39, 6.73, 20.84], [-3.48, 6.78, 23.75], [-1.67, 8.31, 23.15], [-5.05, 5.05, 6.7], [-3.37, 10.1, 6.68], [-3.36, 6.74, 9.07], [-5.04, 5.05, 9.07], [-1.68, 11.78, 11.44], [-3.37, 13.46, 11.44], [-3.37, 10.1, 13.82], [-1.68, 11.78, 13.82], [-1.68, 11.78, 16.2], [-0.0, 10.1, 16.2], [-3.37, 10.1, 18.58], [-1.68, 11.78, 18.58], [-5.03, 5.05, 21.06], [-3.34, 10.1, 20.86], [-3.24, 10.06, 23.55], [-5.03, 5.04, 23.35], [-5.05, 8.41, 6.7], [-0.0, 0.0, 6.68], [-3.36, 10.1, 9.07], [-5.04, 8.42, 9.07], [-5.05, 8.41, 11.44], [0.0, 3.37, 11.44], [0.0, 0.0, 13.82], [-5.05, 8.41, 13.82], [-5.05, 8.41, 16.2], [-3.37, 6.73, 16.2], [0.0, 0.0, 18.58], [-5.05, 8.41, 18.58], [-5.05, 8.43, 21.05], [-6.73, 6.73, 20.89], [3.32, 6.69, 23.51], [-5.1, 8.52, 23.26], [1.68, 5.05, 6.7], [-0.0, 3.37, 6.68], [-6.72, 6.74, 9.07], [1.69, 5.05, 9.07], [1.68, 5.05, 11.44], [-0.0, 6.73, 11.44], [-0.0, 3.37, 13.82], [1.68, 5.05, 13.82], [1.68, 5.05, 16.2], [-3.37, 10.1, 16.2], [-0.0, 3.37, 18.58], [1.68, 5.05, 18.58], [1.68, 5.01, 21.01], [-0.02, 3.37, 20.85], [-0.01, 3.49, 23.77], [1.71, 5.02, 23.2], [-1.68, 1.68, 6.7], [-0.0, 6.73, 6.68], [0.01, 3.37, 9.07], [-1.68, 1.69, 9.07], [1.68, 8.41, 11.44], [-0.0, 10.1, 11.44], [-0.0, 6.73, 13.82], [1.68, 8.41, 13.82], [1.68, 8.41, 16.2], [-3.37, 13.46, 16.2], [-0.0, 6.73, 18.58], [1.68, 8.41, 18.58], [-1.67, 1.68, 21.07], [0.02, 6.72, 20.86], [-0.02, 6.63, 23.52], [1.68, 8.39, 23.38], [-2.21, 6.35, 39.4], [-3.77, 6.11, 38.32], [-2.85, 7.62, 37.42], [-3.19, 4.95, 36.89], [-1.43, 4.79, 36.01], [-4.39, 7.34, 35.11], [-2.04, 6.0, 34.61], [-3.78, 6.13, 33.71], [-2.84, 7.6, 32.82], [-3.18, 4.91, 32.32], [-1.43, 4.78, 31.43], [-4.4, 7.37, 30.51], [-2.04, 6.02, 30.07], [-3.78, 6.12, 29.15], [-2.81, 7.53, 28.18], [-3.15, 4.85, 27.81], [-1.44, 4.79, 26.84], [-4.49, 7.59, 25.79], [-4.23, 10.39, 39.4], [0.94, 3.41, 38.32], [1.86, 4.93, 37.42], [-5.21, 8.99, 36.89], [-3.45, 8.83, 36.01], [0.32, 4.65, 35.11], [-4.06, 10.04, 34.61], [0.93, 3.44, 33.71], [1.87, 4.91, 32.82], [-5.2, 8.95, 32.32], [-3.45, 8.82, 31.43], [0.3, 4.68, 30.5], [-4.08, 10.07, 30.07], [0.92, 3.44, 29.13], [1.9, 4.85, 28.16], [-5.16, 8.89, 27.8], [-3.43, 8.82, 26.88], [0.11, 5.05, 25.68], [0.48, 7.69, 39.4], [-1.08, 7.45, 38.32], [-0.16, 8.97, 37.42], [-0.5, 6.29, 36.89], [1.26, 6.14, 36.01], [-1.7, 8.69, 35.11], [0.65, 7.35, 34.61], [-1.09, 7.48, 33.71], [-0.15, 8.95, 32.82], [-0.48, 6.26, 32.32], [1.26, 6.13, 31.43], [-1.71, 8.71, 30.51], [0.65, 7.37, 30.06], [-1.09, 7.48, 29.13], [-0.12, 8.87, 28.13], [-0.48, 6.23, 27.75], [1.27, 6.11, 26.84], [-1.99, 9.22, 25.66], [-4.9, 5.0, 39.4], [-3.1, 11.49, 38.32], [-5.54, 6.28, 37.42], [-2.52, 10.33, 36.89], [-0.76, 10.18, 36.01], [-3.72, 12.73, 35.11], [-1.36, 11.39, 34.61], [-3.11, 11.52, 33.71], [-5.53, 6.26, 32.82], [-2.5, 10.29, 32.32], [-0.76, 10.17, 31.43], [3.0, 6.02, 30.52], [-1.38, 11.41, 30.07], [-3.12, 11.52, 29.15], [-5.49, 6.18, 28.18], [-2.5, 10.28, 27.8], [-0.79, 10.19, 26.86], [2.86, 6.34, 25.74], [-0.19, 2.31, 39.4], [-1.75, 2.07, 38.32], [-0.83, 3.59, 37.42], [2.19, 7.64, 36.89], [-6.14, 7.48, 36.01], [-2.37, 3.31, 35.11], [-0.02, 1.97, 34.61], [-1.76, 2.09, 33.71], [-0.82, 3.56, 32.82], [2.21, 7.6, 32.32], [-6.14, 7.48, 31.43], [-2.38, 3.33, 30.5], [-0.04, 1.98, 30.06], [-1.77, 2.09, 29.11], [-0.78, 3.48, 28.12], [2.22, 7.57, 27.75], [-6.12, 7.45, 26.86], [-2.6, 3.7, 25.72]], "relaxed_positions_A": [[-1.68, 5.05, 6.7], [-3.37, 3.37, 6.68], [0.01, 6.74, 9.07], [-1.68, 5.05, 9.07], [-1.68, 5.05, 11.44], [-3.37, 6.73, 11.44], [-3.37, 3.37, 13.82], [-1.68, 5.05, 13.82], [-1.68, 5.05, 16.2], [0.0, 3.37, 16.2], [-3.37, 3.37, 18.58], [-1.68, 5.05, 18.58], [-1.7, 5.01, 20.86], [0.04, 10.04, 21.09], [-0.19, 9.67, 23.61], [-2.1, 6.29, 25.5], [-1.68, 8.41, 6.7], [-3.37, 6.73, 6.68], [-3.36, 3.37, 9.07], [-1.68, 8.42, 9.07], [-1.68, 8.41, 11.44], [-3.37, 10.1, 11.44], [-3.37, 6.73, 13.82], [-1.68, 8.41, 13.82], [-1.68, 8.41, 16.2], [0.0, 6.73, 16.2], [-3.37, 6.73, 18.58], [-1.68, 8.41, 18.58], [-1.69, 8.29, 20.97], [-3.36, 6.62, 20.95], [-3.59, 6.79, 23.74], [-1.66, 7.93, 23.19], [-5.05, 5.05, 6.7], [-3.37, 10.1, 6.68], [-3.36, 6.74, 9.07], [-5.04, 5.05, 9.07], [-1.68, 11.78, 11.44], [-3.37, 13.46, 11.44], [-3.37, 10.1, 13.82], [-1.68, 11.78, 13.82], [-1.68, 11.78, 16.2], [0.0, 10.1, 16.2], [-3.37, 10.1, 18.58], [-1.68, 11.78, 18.58], [-5.01, 4.99, 21.02], [-3.3, 10.02, 20.97], [-3.3, 10.0, 23.38], [-4.94, 4.89, 23.46], [-5.05, 8.41, 6.7], [-0.0, 0.0, 6.68], [-3.36, 10.1, 9.07], [-5.04, 8.42, 9.07], [-5.05, 8.41, 11.44], [0.0, 3.37, 11.44], [0.0, 0.0, 13.82], [-5.05, 8.41, 13.82], [-5.05, 8.41, 16.2], [-3.37, 6.73, 16.2], [0.0, 0.0, 18.58], [-5.05, 8.41, 18.58], [-5.05, 8.37, 21.0], [-6.71, 6.68, 20.99], [3.38, 6.57, 23.46], [-5.07, 8.42, 23.23], [1.68, 5.05, 6.7], [-0.0, 3.37, 6.68], [-6.72, 6.74, 9.07], [1.69, 5.05, 9.07], [1.68, 5.05, 11.44], [0.0, 6.73, 11.44], [0.0, 3.37, 13.82], [1.68, 5.05, 13.82], [1.68, 5.05, 16.2], [-3.37, 10.1, 16.2], [0.0, 3.37, 18.58], [1.68, 5.05, 18.58], [1.71, 4.97, 20.96], [-0.06, 3.38, 21.01], [0.17, 3.28, 23.77], [1.76, 4.9, 23.18], [-1.68, 1.68, 6.7], [-0.0, 6.73, 6.68], [0.01, 3.37, 9.07], [-1.68, 1.69, 9.07], [1.68, 8.41, 11.44], [0.0, 10.1, 11.44], [0.0, 6.73, 13.82], [1.68, 8.41, 13.82], [1.68, 8.41, 16.2], [-3.37, 13.46, 16.2], [0.0, 6.73, 18.58], [1.68, 8.41, 18.58], [-1.64, 1.65, 21.05], [0.02, 6.63, 20.99], [0.2, 6.58, 23.45], [1.74, 8.34, 23.46], [-2.25, 6.49, 39.25], [-3.81, 6.25, 38.16], [-2.89, 7.76, 37.27], [-3.23, 5.09, 36.74], [-1.47, 4.93, 35.86], [-4.43, 7.48, 34.96], [-2.08, 6.14, 34.46], [-3.82, 6.27, 33.56], [-2.88, 7.74, 32.67], [-3.22, 5.05, 32.17], [-1.47, 4.92, 31.27], [-4.42, 7.47, 30.41], [-2.06, 6.13, 29.86], [-3.82, 6.27, 28.99], [-2.93, 7.83, 28.18], [-3.25, 5.15, 27.54], [-1.59, 5.17, 26.46], [-4.48, 7.59, 25.75], [-4.27, 10.53, 39.25], [0.9, 3.55, 38.16], [1.82, 5.07, 37.27], [-5.25, 9.13, 36.74], [-3.49, 8.97, 35.86], [0.28, 4.79, 34.96], [-4.1, 10.18, 34.46], [0.89, 3.58, 33.56], [1.84, 5.05, 32.67], [-5.23, 9.09, 32.17], [-3.49, 8.96, 31.27], [0.27, 4.78, 30.37], [-4.11, 10.16, 29.87], [0.86, 3.57, 28.95], [1.82, 5.09, 28.14], [-5.26, 9.12, 27.55], [-3.48, 8.96, 26.69], [0.12, 5.18, 25.47], [0.44, 7.83, 39.25], [-1.12, 7.59, 38.16], [-0.2, 9.11, 37.27], [-0.54, 6.43, 36.74], [1.22, 6.28, 35.86], [-1.74, 8.83, 34.96], [0.62, 7.49, 34.46], [-1.13, 7.62, 33.56], [-0.18, 9.09, 32.67], [-0.52, 6.4, 32.17], [1.22, 6.26, 31.27], [-1.73, 8.81, 30.39], [0.63, 7.47, 29.85], [-1.13, 7.62, 28.96], [-0.23, 9.16, 28.11], [-0.56, 6.49, 27.5], [1.21, 6.22, 26.68], [-1.88, 9.13, 25.63], [-4.94, 5.14, 39.25], [-3.14, 11.63, 38.16], [-5.58, 6.42, 37.27], [-2.56, 10.47, 36.74], [-0.8, 10.32, 35.86], [-3.76, 12.87, 34.96], [-1.4, 11.53, 34.46], [-3.15, 11.66, 33.56], [-5.57, 6.4, 32.67], [-2.54, 10.43, 32.17], [-0.79, 10.3, 31.28], [2.97, 6.12, 30.4], [-1.39, 11.49, 29.87], [-3.15, 11.64, 28.99], [-5.61, 6.49, 28.22], [-2.55, 10.48, 27.56], [-0.78, 10.36, 26.68], [2.91, 6.26, 25.72], [-0.23, 2.45, 39.25], [-1.79, 2.21, 38.16], [-0.87, 3.73, 37.27], [2.15, 7.78, 36.74], [-6.18, 7.62, 35.86], [-2.41, 3.45, 34.96], [-0.06, 2.11, 34.46], [-1.8, 2.23, 33.56], [-0.86, 3.7, 32.67], [2.17, 7.74, 32.17], [-6.18, 7.61, 31.28], [-2.4, 3.44, 30.36], [-0.06, 2.08, 29.85], [-1.8, 2.24, 28.93], [-0.86, 3.7, 28.01], [2.15, 7.73, 27.55], [-6.17, 7.56, 26.71], [-2.62, 3.79, 25.52]], "largest_force_eV_per_A": 0.067}, "notes_on_the_results": {"warnings": ["The joined cell has rearranged, moving an atom of H in NaH by 2.5 Å, and another search could end elsewhere.", "The crystals have begun to react or mix, and the values include that. These atoms have lost at least half of their shortest bonds to their own crystal, and are bonded to the other: 1 H of NaH (from Na to Ir)."]}, "run_times": ["structure search with the learned potential PET-MAD and D3 (186 atoms): 555 s on 16 vCPUs (AMD EPYC).", "r²SCAN+rVV10 potentials and edges of a bulk crystal in our DFT code (2 atoms): 5 s on 16 vCPUs (AMD EPYC).", "HSE06 band edges of a bulk crystal in our DFT code (2 atoms): 4 s on 16 vCPUs (AMD EPYC).", "r²SCAN+rVV10 relaxation of a slab in our DFT code, 3 runs (90 to 186 atoms): 47 to 825 s each on 16 vCPUs (Intel Xeon).", "r²SCAN+rVV10 single point of a slab in our DFT code (186 atoms): 268 s on 60 vCPUs (Intel Xeon).", "r²SCAN+rVV10 single point of a slab in our DFT code, 2 runs (90 to 96 atoms): 151 to 199 s each on 16 vCPUs (Intel Xeon)."]}